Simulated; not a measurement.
{"material": "Pm-3m K₃AuO(100) on I-42m Cu₂ZnGeS₄(001)", "family": "junctions of semiconductors and insulators", "design": {"substrate": "Cu2ZnGeS4", "film": "K3AuO", "fit": 1}, "method": "One abrupt interface between two stoichiometric slabs in vacuum, at 0 K, with the film strained to the substrate. Indices are on the axes of each space group's standard setting. Each crystal was relaxed beforehand in r²SCAN+rVV10 in VASP. The learned potential PET-MAD ranked its faces and endings, and with D3 chose the arrangement, and but for magnetic metals and some other magnets set the film's thinning and inner displacements and each slab's far face, which DFT holds as they are. r²SCAN+rVV10 in our DFT code (PAW, 480 eV, dipole correction) relaxed up to 6 Å on each side of the interface, and the same atoms of each slab alone, for up to three pairs of endings. The values are those of the pair with the highest work of separation less the cost of its two cuts, which is the potential's less what the bare slabs gain in DFT. A further search with PET-MAD and D3 then tried K₃AuO(100) with further neutral cuts. Its best pair of endings was relaxed in the same way, with its next if that was within 0.5 J/m², unless the potential put them over 1.5 J/m² behind the first search's best. They're ranked against single points of the first search's leading pair on that build, whose relaxed bare substrate they use where they share it. In that ranking the cuts' costs are from the bare slabs' DFT energies. Any lead of under 0.4 J/m² then counts as a tie, as does one against a further pair that rests on the cost of a slab whose two faces are unlike. Band edges are those of the unstrained bulk crystals in HSE06, plus any spin–orbit shift, lined up by the atoms' potentials in each slab's middle, and followed to the interface along any field there. The spin–orbit shifts of Cu₂ZnGeS₄ and K₃AuO are from r²SCAN in VASP.", "check_against_measurements": {"summary": "The valence offsets were compared with published measurements on 103 pairs, whatever face was measured, and the conduction offsets on 40, many of them derived from measured gaps. They were 0.91 and 0.93 eV off (root mean square). Half of the valence offsets were within 0.38 eV, but 19 missed by over 1 eV, and the worst by 3.9 eV. Sorted afterwards, those with a face that is said to be made neutral by a partly filled plane, or with a warning of a field, did no better than predicting no change, and those with a gap of over 6 eV were about 1.2 eV off. The work and the dipole are unchecked. About a fifth of the library was added after this comparison: most of its magnets, ordered alloys and semimetals, every crystal of over 24 atoms, and those with Pr, Nd or a noble gas.", "properties": {"valence offset": {"bar": "missed, with a mean error in a change of 0.92 eV, against a bar of 0.35 and 1.76 for predicting no change", "least_change_taken_as_resolved": "0.95 eV"}, "conduction offset": {"bar": "missed, with a mean error in a change of 0.70 eV, against a bar of 0.35 and 1.42 for predicting no change", "least_change_taken_as_resolved": "0.95 eV"}}}, "known_limit": "Our DFT code often warns that a k-mesh, which is shifted off Γ, lacks the crystal's symmetry. For 107 bulk crystals with that warning, the HSE06 gaps were within 0.1 eV of VASP's. Its effect on the slabs is untested.", "warnings": ["Nothing tests how far the two crystals would react in time, or whether this interface could be grown. Other faces, endings or oxygen contents can give very different values."], "caution": "Some of these results are doubtful; see the notes after them.", "substrate": {"formula": "Cu2ZnGeS4", "space_group": "I-42m", "lattice_lengths_A": [5.262, 5.262, 10.58], "face": "(001)", "cells_in_the_ending": 1, "outer_planes_before_relaxing": "Cu, S₂ at 1.3 Å, ZnGe at 2.6 Å (the cut goes through a plane of Cu₂, and leaves it partly filled, with Cu)", "on_the_relaxed_bare_face": "each element's outermost atom lies at a depth of 0.0 Å for Cu, 0.3 Å for S, 1.6 Å for Zn and 1.7 Å for Ge", "hse06_gap_eV": 1.66, "r2scan_rvv10_gap_without_spin_orbit_coupling_eV": 0.8, "spin_orbit_coupling_included": true, "bare_ionisation_energy_eV": 5.41, "bare_electron_affinity_eV": 3.75}, "film": {"formula": "K3AuO", "space_group": "Pm-3m", "lattice_lengths_A": [5.185, 5.185, 5.185], "face": "(100)", "cells_in_the_ending": 2, "outer_planes_before_relaxing": "K₄O₂, K₂Au₂ at 2.6 Å", "on_the_relaxed_bare_face": "each element's outermost atom lies at a depth of 0.0 Å for K, 0.1 Å for O and 2.5 Å for Au", "note": "The lattice lengths are the unstrained crystal's, and the bare levels the strained film's.", "hse06_gap_eV": 1.41, "r2scan_rvv10_gap_without_spin_orbit_coupling_eV": 0.65, "spin_orbit_coupling_included": true, "bare_ionisation_energy_eV": 3.42, "bare_electron_affinity_eV": 2.01}, "fit": "2 cells of K₃AuO(100) on 2 of Cu₂ZnGeS₄(001), with [001] along [100], in 55.4 Å² and 130 atoms; the film is strained by +1.5% and +1.5% in the plane and −0.3% along its normal", "values": {"valence_offset_eV": -0.48, "conduction_offset_eV": -0.74, "work_of_separation_J_per_m2": 1.3, "shortest_distance_across_A": 1.89, "interface_dipole_eV": -2.47, "alignment": "staggered (type II), with the lower conduction edge in K₃AuO and the higher valence edge in Cu₂ZnGeS₄"}, "standard_errors": {}, "definitions": {"valence_offset_eV": "The film's valence edge less the substrate's.", "conduction_offset_eV": "The film's conduction edge less the substrate's.", "work_of_separation_J_per_m2": "The energy to part the interface into two relaxed slabs, with the film still strained.", "shortest_distance_across_A": "The shortest distance between an atom of the substrate and one of the film.", "interface_dipole_eV": "How far joining raises the film's levels against the substrate's, from where a common vacuum level puts them."}, "search": ["the learned potential PET-MAD, with D3's dispersion, relaxed 32 placings in its first search and 32 more in its further one, and has a work of separation of 1.35 J/m² for the reported placing", "Cu₂ZnGeS₄ ends, before relaxing and in one cell of its face, in Cu, S₂ at 1.3 Å, ZnGe at 2.6 Å (the cut goes through a plane of Cu₂, and leaves it partly filled, with Cu)", "K₃AuO ends, before relaxing and in 2 cells of its face, in K₄O₂, K₂Au₂ at 2.6 Å"], "other_endings": ["in the same functional, on the earlier build, with K₃AuO ending in KAu, K₄O₂ at 2.6 Å, which ranks 0.95 J/m² behind: valence offset +1.00 eV, conduction offset +0.74 eV, dipole −1.10 eV and work of separation 0.44 J/m², with a bare ionisation energy of 3.32 eV for K₃AuO and Au–Cu nearest across (its joined cell's furthest atom, of Cu, moved 1.14 Å; less sure, for charge in r²SCAN's own bands)", "in the potential alone with K₃AuO ending in K₂Au₂, K₄O₂ at 2.6 Å, from a further search, which ranks 0.63 J/m² behind there; it didn't go on to DFT"], "bonding": "shortest distance across 1.89 Å (O–Cu, the film's atom first); contacts within 1.17 times their covalent radii and 0.7 Å of both atoms' shortest: O–Cu 3.6 per nm² at 1.89 Å, K–S 14.4 per nm² at 3.26–3.37 Å", "structure": {"cell_A": [[5.262, 0.0, 0.0], [0.0, 10.525, 0.0], [0.0, 0.0, 64.0]], "symbols": "Cu S S Zn Ge S S Cu Cu S S Zn Ge S S Cu Cu S S Zn Ge S S Cu Cu S S Zn Ge S S Cu Cu S S Zn Ge S S Cu Cu S S Zn Ge S S Cu Cu S S Zn Ge S S Cu Cu S S Zn Ge S S Cu Cu S S Zn Ge S S Cu Cu S S Zn Ge S S Cu K Au K Au K K O K K O K Au K Au K K O K K O K Au K Au K K O K K O K Au K Au K K O K K O K Au K Au K K O K K O", "substrate_atoms": 80, "positions_from_the_learned_potential_A": [[2.62, 0.0, 6.9], [1.22, 1.54, 7.15], [4.03, 3.74, 7.15], [5.26, 0.0, 8.49], [2.63, 2.63, 8.53], [1.36, 3.93, 9.88], [3.9, 1.35, 9.88], [0.0, 2.63, 11.16], [2.63, 0.0, 11.19], [3.99, 3.99, 12.48], [1.28, 1.28, 12.48], [2.63, 2.63, 13.83], [0.0, 0.0, 13.83], [3.99, 1.28, 15.17], [1.28, 3.99, 15.17], [2.63, 0.0, 16.47], [0.0, 2.63, 16.47], [1.36, 1.36, 17.77], [3.91, 3.91, 17.77], [0.0, 0.0, 19.12], [2.63, 2.63, 19.12], [1.36, 3.91, 20.46], [3.91, 1.36, 20.46], [0.0, 2.63, 21.76], [2.63, 0.0, 21.76], [3.99, 3.99, 23.06], [1.28, 1.28, 23.06], [2.63, 2.63, 24.41], [0.0, 0.0, 24.41], [3.99, 1.28, 25.75], [1.28, 3.99, 25.75], [2.64, 10.52, 27.04], [0.0, 2.63, 27.06], [1.36, 1.34, 28.35], [3.91, 3.91, 28.35], [0.01, 10.52, 29.71], [2.63, 2.62, 29.69], [1.31, 3.82, 31.05], [3.96, 1.42, 31.05], [2.64, 5.25, 32.09], [2.62, 5.27, 6.9], [1.22, 6.8, 7.15], [4.03, 9.0, 7.15], [5.26, 5.27, 8.49], [2.63, 7.9, 8.53], [1.36, 9.19, 9.88], [3.9, 6.61, 9.88], [0.0, 7.89, 11.16], [2.63, 5.27, 11.19], [3.99, 9.25, 12.48], [1.28, 6.54, 12.48], [2.63, 7.89, 13.83], [0.0, 5.26, 13.83], [3.99, 6.54, 15.17], [1.28, 9.25, 15.17], [2.63, 5.26, 16.47], [0.0, 7.89, 16.47], [1.36, 6.62, 17.77], [3.91, 9.17, 17.77], [0.0, 5.26, 19.12], [2.63, 7.89, 19.12], [1.36, 9.17, 20.46], [3.91, 6.62, 20.46], [0.0, 7.89, 21.76], [2.63, 5.26, 21.76], [3.99, 9.25, 23.06], [1.28, 6.54, 23.06], [2.63, 7.89, 24.41], [0.0, 5.26, 24.41], [3.99, 6.54, 25.75], [1.28, 9.25, 25.75], [2.64, 5.26, 27.05], [0.0, 7.89, 27.07], [1.36, 6.6, 28.35], [3.91, 9.18, 28.35], [0.01, 5.26, 29.71], [2.63, 7.89, 29.69], [1.31, 9.09, 31.05], [3.96, 6.69, 31.05], [2.64, 10.51, 32.1], [2.67, 5.24, 57.1], [0.02, 7.87, 56.83], [2.67, 10.5, 57.1], [0.02, 2.61, 56.83], [2.65, 7.86, 54.53], [0.04, 5.23, 54.52], [2.67, 5.23, 54.61], [2.67, 2.6, 54.52], [0.04, 10.5, 54.52], [2.67, 10.5, 54.61], [2.67, 5.23, 51.98], [0.04, 7.86, 51.98], [2.67, 10.5, 51.98], [0.04, 2.6, 51.98], [2.67, 7.86, 49.4], [0.04, 5.23, 49.4], [2.67, 5.23, 49.4], [2.67, 2.6, 49.4], [0.04, 10.5, 49.4], [2.67, 10.5, 49.4], [2.67, 5.23, 46.81], [0.04, 7.86, 46.81], [2.67, 10.5, 46.81], [0.04, 2.6, 46.81], [2.67, 7.86, 44.23], [0.04, 5.23, 44.23], [2.67, 5.23, 44.23], [2.67, 2.6, 44.23], [0.04, 10.5, 44.23], [2.67, 10.5, 44.23], [2.67, 5.23, 41.64], [0.04, 7.86, 41.64], [2.67, 10.5, 41.64], [0.04, 2.6, 41.64], [2.67, 7.86, 39.06], [0.04, 5.23, 39.06], [2.67, 5.23, 39.06], [2.67, 2.6, 39.06], [0.04, 10.5, 39.06], [2.67, 10.5, 39.06], [2.63, 5.24, 36.5], [0.01, 7.87, 36.42], [2.65, 10.5, 36.5], [0.01, 2.61, 36.42], [2.65, 7.87, 33.83], [0.01, 5.24, 33.82], [2.64, 5.24, 33.97], [2.64, 2.62, 33.83], [0.02, 10.5, 33.83], [2.65, 10.5, 33.98]], "relaxed_positions_A": [[2.62, 0.0, 6.9], [1.22, 1.54, 7.15], [4.03, 3.74, 7.15], [5.26, 0.0, 8.49], [2.63, 2.63, 8.53], [1.36, 3.93, 9.88], [3.9, 1.35, 9.88], [0.0, 2.63, 11.16], [2.63, 0.0, 11.19], [3.99, 3.99, 12.48], [1.28, 1.28, 12.48], [2.63, 2.63, 13.83], [0.0, 0.0, 13.83], [3.99, 1.28, 15.17], [1.28, 3.99, 15.17], [2.63, 0.0, 16.47], [0.0, 2.63, 16.47], [1.36, 1.36, 17.77], [3.91, 3.91, 17.77], [0.0, 0.0, 19.12], [2.63, 2.63, 19.12], [1.36, 3.91, 20.46], [3.91, 1.36, 20.46], [0.0, 2.63, 21.76], [2.63, 0.0, 21.76], [3.99, 3.99, 23.06], [1.28, 1.28, 23.06], [2.63, 2.63, 24.41], [0.0, 0.0, 24.41], [3.99, 1.28, 25.75], [1.28, 3.99, 25.75], [2.63, 10.52, 27.04], [0.0, 2.63, 27.06], [1.36, 1.34, 28.35], [3.91, 3.92, 28.35], [0.0, 10.52, 29.71], [2.64, 2.63, 29.68], [1.31, 3.83, 31.05], [3.96, 1.43, 31.05], [2.64, 5.25, 32.11], [2.62, 5.27, 6.9], [1.22, 6.8, 7.15], [4.03, 9.0, 7.15], [5.26, 5.27, 8.49], [2.63, 7.9, 8.53], [1.36, 9.19, 9.88], [3.9, 6.61, 9.88], [0.0, 7.89, 11.16], [2.63, 5.27, 11.19], [3.99, 9.25, 12.48], [1.28, 6.54, 12.48], [2.63, 7.89, 13.83], [0.0, 5.26, 13.83], [3.99, 6.54, 15.17], [1.28, 9.25, 15.17], [2.63, 5.26, 16.47], [0.0, 7.89, 16.47], [1.36, 6.62, 17.77], [3.91, 9.17, 17.77], [0.0, 5.26, 19.12], [2.63, 7.89, 19.12], [1.36, 9.17, 20.46], [3.91, 6.62, 20.46], [0.0, 7.89, 21.76], [2.63, 5.26, 21.76], [3.99, 9.25, 23.06], [1.28, 6.54, 23.06], [2.63, 7.89, 24.41], [0.0, 5.26, 24.41], [3.99, 6.54, 25.75], [1.28, 9.25, 25.75], [2.63, 5.26, 27.04], [0.0, 7.89, 27.06], [1.36, 6.6, 28.35], [3.91, 9.18, 28.35], [0.0, 5.26, 29.71], [2.64, 7.89, 29.68], [1.31, 9.09, 31.05], [3.96, 6.69, 31.05], [2.64, 10.51, 32.11], [2.65, 5.24, 57.11], [0.01, 7.88, 56.84], [2.66, 10.51, 57.11], [0.01, 2.61, 56.84], [2.64, 7.87, 54.54], [0.02, 5.24, 54.53], [2.65, 5.24, 54.62], [2.66, 2.61, 54.53], [0.03, 10.5, 54.53], [2.66, 10.5, 54.62], [2.65, 5.24, 51.99], [0.02, 7.87, 51.99], [2.65, 10.5, 51.99], [0.02, 2.61, 51.99], [2.65, 7.87, 49.4], [0.02, 5.24, 49.4], [2.65, 5.24, 49.4], [2.65, 2.61, 49.4], [0.02, 10.5, 49.4], [2.65, 10.5, 49.4], [2.65, 5.24, 46.82], [0.02, 7.87, 46.82], [2.65, 10.5, 46.82], [0.02, 2.61, 46.82], [2.65, 7.87, 44.23], [0.02, 5.24, 44.23], [2.65, 5.24, 44.23], [2.65, 2.61, 44.23], [0.02, 10.5, 44.23], [2.65, 10.5, 44.23], [2.65, 5.24, 41.65], [0.02, 7.87, 41.65], [2.65, 10.5, 41.65], [0.02, 2.61, 41.65], [2.65, 7.87, 39.06], [0.02, 5.24, 39.06], [2.65, 5.24, 39.06], [2.65, 2.61, 39.06], [0.02, 10.5, 39.06], [2.65, 10.5, 39.06], [2.64, 5.24, 36.5], [0.01, 7.87, 36.45], [2.65, 10.51, 36.5], [0.01, 2.61, 36.45], [2.64, 7.88, 33.79], [0.01, 5.24, 33.79], [2.64, 5.25, 34.0], [2.64, 2.62, 33.79], [0.01, 10.5, 33.8], [2.65, 10.51, 34.0]], "largest_force_eV_per_A": 0.052}, "notes_on_the_results": {"warnings": ["Cu₂ZnGeS₄'s bare levels, and so the dipole, are those of its partly filled plane, and may be far from a real surface's. So may the line-up, where the crystals hardly bond.", "The comparison with measurements was made on an earlier build than this pair's runs, and wasn't repeated on theirs."]}, "run_times": ["structure search with the learned potential PET-MAD and D3 (130 atoms): 329 s on 16 vCPUs (AMD EPYC).", "r²SCAN+rVV10 potentials and edges of a bulk crystal in our DFT code, 2 runs (5 to 8 atoms): 5 to 7 s each on 16 vCPUs (AMD EPYC).", "HSE06 band edges of a bulk crystal in our DFT code, 2 runs (5 to 8 atoms): 5 to 18 s each on 16 vCPUs (AMD EPYC).", "r²SCAN+rVV10 relaxation of a slab in our DFT code, 3 runs (50 to 130 atoms): 71 to 849 s each on 16 vCPUs (AMD EPYC, Intel Xeon).", "r²SCAN+rVV10 single point of a slab in our DFT code, 3 runs (50 to 130 atoms): 29 to 350 s each on 16 vCPUs (Intel Xeon).", "structure search with the learned potential PET-MAD and D3 (130 atoms): 218 s on 16 vCPUs (AMD EPYC).", "r²SCAN+rVV10 single point of a slab in our DFT code, 2 runs (130 atoms): 243 to 301 s each on 16 vCPUs (AMD EPYC, Intel Xeon).", "r²SCAN+rVV10 single point of a slab in our DFT code, 3 runs (50 to 80 atoms): 53 to 83 s each on 8 vCPUs (AMD EPYC, Intel Xeon).", "potentials and band edges of a bulk crystal in our DFT code, in r²SCAN+rVV10, 2 runs (5 to 8 atoms): 4 to 24 s each on 16 vCPUs (AMD EPYC, Intel Xeon).", "r²SCAN+rVV10 relaxation of a slab in our DFT code (130 atoms): 159 s on 32 vCPUs (AMD EPYC).", "r²SCAN+rVV10 relaxation of a slab in our DFT code (50 atoms): 156 s on 16 vCPUs (Intel Xeon).", "energies of bare slabs, with their faces cut and relaxed, in the learned potential PET-MAD with D3 (50 atoms): 21 s on 4 vCPUs (Intel Xeon).", "HSE06 band edges of Cu₂ZnGeS₄, at listed points and over the zone, in our DFT code (8 atoms): 19 s on 16 vCPUs (Intel Xeon).", "HSE06 band edges of K₃AuO, at listed points and over the zone, in our DFT code (5 atoms): 10 s on 16 vCPUs (AMD EPYC)."]}